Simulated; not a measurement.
{"series": "Sb clusters on bare MgO(100)", "what_changes": "the number of atoms", "about": "These values are gathered from the members' own records, and the series may have further members that aren't given here. A pair of members is compared in the methods that have both. The methods disagree on it if two put it in opposite orders, each by more than any stated margin, and it's otherwise too close to tell if one is within that margin. Signs are counted likewise. A percentage is null where the mean size is within the margin. Agreement between methods doesn't show that they're right.", "quantities": [{"quantity": "binding of the last atom, against a lone adatom, in eV", "methods_and_checks": ["Slab DFT in our DFT code, on the lowest flat and heaped clusters that a search with learned potentials and DFT found. Each semilocal method relaxed those, and any hybrid's or VASP's values are single points. A positive binding is a gain. One that breaks or much stretches a bond of the slab counts as reacted, and is used only where no other was found, or where most clusters react. A cluster is heaped if an atom sits on top of others, or stands over 1.2 Å above one and clearly further from the slab, so an upright one counts. Any other is called flat, and can be tilted, puckered or even three-dimensional. Either may be a saddle. This method missed our own marks against measurements. In r²SCAN+rVV10, dimers' binding on metals had a median error of 47% (0.09 eV; always guessing the measured median gives 34%), too strong in 6 of 14, with the right sign in 10 of 11 changes over 0.1 eV. Lone atoms' binding, nearly all on metals, had a median error of 26% (0.53 eV; always guessing the measured median gives 15%), too strong in 21 of 26, with the right sign in 48 of 62 changes over 0.1 eV. Whether the flat cluster of six is the lower gave the observed wetting in 50 of 59 pairs, and wrongly said 'wets' in 9 and 'does not wet' in 0, while guessing that metals alone are wetted gets 50. No nitride, silica or passivated face was among these. The search can miss a form's lowest cluster, and the slab, its mesh or a sheet's cell can be too small. A search of twice the effort from another seed, on 25 random pairs whose surface mostly stays intact, ended over 0.1 eV lower for 8 of 129 structures and as much higher for 1 (by at most 1.2 eV, or 11% of that one's binding against free atoms). It found 6 forms that the first hadn't, and missed 3. With a denser mesh (and a metal one layer thicker) or a wider sheet, the binding per atom of 12 clusters of four against free atoms moved by at most 0.09 eV (2%). Heaped less flat moved by at most 0.11 eV (10% of its mean size), but for one case whose new search missed the lowest heap, by 2.0 eV."], "members": [{"member": "2 atoms", "note": "Its flat form's atoms differ in height by 0.9 Å, so that form isn't a level layer.", "r²SCAN+rVV10": 2.19, "PBEsol": 2.51, "rev-vdW-DF2": 2.46, "HSE06+D3(BJ)": 2.13}, {"member": "3 atoms", "note": "Its flat form's atoms differ in height by 0.9 Å, so that form isn't a level layer.", "r²SCAN+rVV10": 2.18, "PBEsol": 2.29, "rev-vdW-DF2": 2.13}, {"member": "4 atoms", "r²SCAN+rVV10": 2.7, "PBEsol": 3.04, "rev-vdW-DF2": 2.9}, {"member": "5 atoms", "note": "Its flat form's atoms differ in height by 1.0 Å, so that form isn't a level layer. Its own record lists doubts.", "r²SCAN+rVV10": 1.02, "PBEsol": 1.12, "rev-vdW-DF2": 1.11}, {"member": "6 atoms", "note": "Its flat form's atoms differ in height by 1.2 Å, so that form isn't a level layer. Its own record lists doubts.", "r²SCAN+rVV10": 2.18, "PBEsol": 2.52, "rev-vdW-DF2": 2.34}], "agreement": {"margin": 0.05, "all methods": {"on_each_member's_sign": {"agree": 5, "disagree": 0}, "on_each_pair's_order": {"agree": 7, "disagree": 0, "too_close_to_tell": 3}}, "PBEsol against r²SCAN+rVV10": {"on_each_member's_sign": {"agree": 5, "disagree": 0}, "on_each_pair's_order": {"agree": 7, "disagree": 0, "too_close_to_tell": 3}, "mean_difference": 0.242, "mean_absolute_difference_as_percent_of_the_mean_size": 11.8, "mean_absolute_difference_in_changes_between_members_as_percent_of_their_mean_size": 21.1}, "rev-vdW-DF2 against r²SCAN+rVV10": {"on_each_member's_sign": {"agree": 5, "disagree": 0}, "on_each_pair's_order": {"agree": 7, "disagree": 0, "too_close_to_tell": 3}, "mean_difference": 0.134, "mean_absolute_difference_as_percent_of_the_mean_size": 7.5, "mean_absolute_difference_in_changes_between_members_as_percent_of_their_mean_size": 22.3}}}, {"quantity": "heaped less flat, for the whole cluster (positive if flat is lower), in eV", "methods_and_checks": ["Slab DFT in our DFT code, on the lowest flat and heaped clusters that a search with learned potentials and DFT found. Each semilocal method relaxed those, and any hybrid's or VASP's values are single points. A positive binding is a gain. One that breaks or much stretches a bond of the slab counts as reacted, and is used only where no other was found, or where most clusters react. A cluster is heaped if an atom sits on top of others, or stands over 1.2 Å above one and clearly further from the slab, so an upright one counts. Any other is called flat, and can be tilted, puckered or even three-dimensional. Either may be a saddle. This method missed our own marks against measurements. In r²SCAN+rVV10, dimers' binding on metals had a median error of 47% (0.09 eV; always guessing the measured median gives 34%), too strong in 6 of 14, with the right sign in 10 of 11 changes over 0.1 eV. Lone atoms' binding, nearly all on metals, had a median error of 26% (0.53 eV; always guessing the measured median gives 15%), too strong in 21 of 26, with the right sign in 48 of 62 changes over 0.1 eV. Whether the flat cluster of six is the lower gave the observed wetting in 50 of 59 pairs, and wrongly said 'wets' in 9 and 'does not wet' in 0, while guessing that metals alone are wetted gets 50. No nitride, silica or passivated face was among these. The search can miss a form's lowest cluster, and the slab, its mesh or a sheet's cell can be too small. A search of twice the effort from another seed, on 25 random pairs whose surface mostly stays intact, ended over 0.1 eV lower for 8 of 129 structures and as much higher for 1 (by at most 1.2 eV, or 11% of that one's binding against free atoms). It found 6 forms that the first hadn't, and missed 3. With a denser mesh (and a metal one layer thicker) or a wider sheet, the binding per atom of 12 clusters of four against free atoms moved by at most 0.09 eV (2%). Heaped less flat moved by at most 0.11 eV (10% of its mean size), but for one case whose new search missed the lowest heap, by 2.0 eV."], "members": [{"member": "4 atoms", "r²SCAN+rVV10": -1.32, "PBEsol": -1.35, "rev-vdW-DF2": -1.37, "HSE06+D3(BJ)": -0.99}, {"member": "5 atoms", "note": "Its flat form's atoms differ in height by 1.0 Å, so that form isn't a level layer. Its own record lists doubts.", "r²SCAN+rVV10": -0.46, "PBEsol": -0.53, "rev-vdW-DF2": -0.46}, {"member": "6 atoms", "note": "Its flat form's atoms differ in height by 1.2 Å, so that form isn't a level layer. Its own record lists doubts.", "r²SCAN+rVV10": -1.77, "rev-vdW-DF2": -1.57, "HSE06+D3(BJ)": -1.77}], "agreement": {"margin": 0.05, "all methods": {"on_each_member's_sign": {"agree": 3, "disagree": 0}, "on_each_pair's_order": {"agree": 3, "disagree": 0}}, "rev-vdW-DF2 against r²SCAN+rVV10": {"on_each_member's_sign": {"agree": 3, "disagree": 0}, "on_each_pair's_order": {"agree": 3, "disagree": 0}, "mean_difference": 0.05, "mean_absolute_difference_as_percent_of_the_mean_size": 7.0, "mean_absolute_difference_in_changes_between_members_as_percent_of_their_mean_size": 19.1}, "PBEsol against r²SCAN+rVV10": {"on_each_member's_sign": {"agree": 2, "disagree": 0}, "on_each_pair's_order": {"agree": 1, "disagree": 0}, "mean_difference": -0.05, "mean_absolute_difference_as_percent_of_the_mean_size": 5.6, "mean_absolute_difference_in_changes_between_members_as_percent_of_their_mean_size": 4.7}, "HSE06+D3(BJ) against r²SCAN+rVV10": {"on_each_member's_sign": {"agree": 2, "disagree": 0}, "on_each_pair's_order": {"agree": 1, "disagree": 0}, "mean_difference": 0.165, "mean_absolute_difference_as_percent_of_the_mean_size": 10.7, "mean_absolute_difference_in_changes_between_members_as_percent_of_their_mean_size": 73.3}}}]}